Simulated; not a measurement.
{"reaction": "Sn(CH3)4 + HCOOH → Sn(HCOO)(CH3)3 + CH4", "what": "Protolysis in the gas: the HCOO of HCOOH takes the place of CH3 on Sn, and that leaves with its H.", "abbreviations": {"HCOO": "formate"}, "about": "One reaction of two uncharged molecules in the gas. The first is a precursor for atomic layer or chemical vapour deposition, a fragment of one or the product of its earlier exchanges, and the other a co-reactant, etchant, by-product or radical that it may meet. Such reactions run where doses overlap, and are only analogues of those on a surface. The reaction was listed by rule, so the same pair may react faster in another way, and its molecules may never have been made. Each is taken as a monomer, though some, such as BH3 and many of Al's, dimerise. Formulas show which atoms are joined, and no multiple bonds.", "method": {"program": "PySCF 2.15.1, in Gaussian basis sets with density fitting. Elements beyond Kr have scalar-relativistic core potentials, and lighter ones no relativity.", "search": "The learned potential OrbMol-v2 searched each molecule's shapes, conformers and spins. It sought the path from random guesses with the bonds half made, and by drawing the free molecules together, and followed each saddle down on both sides. Isomers of one complex are taken to interconvert freely.", "structures": "The lowest few forms of each molecule and the lowest path's saddles were relaxed in ωB97X-D3(BJ), in def2-TZVP with def2-SVP on C and H. So were that path's intermediates, and the reactants' complex and the deepest one where the potential binds them by over 34 kJ/mol, in one whole spin. That functional also gave the harmonic vibrations (by finite differences), the dipoles, the Mayer bond orders and the Hirshfeld charges, whose free atoms are spherical, spin-restricted Hartree–Fock ones.", "energies": "Single points on those structures in def2-TZVPD, with no counterpoise correction. ωB97M-V is the main method, and each molecule has the spin that is lowest in it. Open shells are unrestricted, and so is a singlet saddle, pair's complex or molecule with a partly filled d shell, where ωB97X-D3(BJ) finds that lower. Those states were tested for stability only in that functional, from which the others start. The d⁰ molecules of Cr, Ru and Os were tested too, unless a doubt says otherwise, but are taken as open shells only where all four functionals prefer that by 8 kJ/mol or more, since exact exchange favours it. Other singlet molecules are restricted and untested. r²SCAN has no exact exchange, and usually puts barriers too low. Spin–orbit coupling is left out, but for the levels of free O, OH and halogen atoms, which are from separate first-order PBE0 runs in our DFT code.", "CCSD(T)": "On restricted Hartree–Fock orbitals with a frozen core, in def2-TZVPP, plus MP2's change on going to def2-QZVPP. It isn't extrapolated to a complete basis. Transition metals' outer s and p shells, and the d shells of Ga to Br and In to I, are correlated in these valence bases with no counterpoise correction, which overbinds their saddles and complexes (by up to 26 kJ/mol, or 39%, in a few tests in MP2).", "thermal_terms": "Ideal gases at 1 bar, of rigid rotors with unscaled harmonic vibrations, each in one conformer. The entropy of modes under about 100 cm⁻¹ is damped by Grimme's formula. All the methods share these terms.", "rates": "Transition-state theory from the free reactants over each saddle, with Eckart's tunnelling. That is in series with their meeting, as hard spheres 5 Å across, and with the products' parting, by detailed balance with such a meeting (or for a single product, with its falling apart at kT/h). They're forward rates, in the limit of high pressure, with any complex in a steady state. An error of 10 kJ/mol changes one eightfold at 300 °C. The shared entropies' error can be tenfold too, and isn't in the spread."}, "known_errors": ["Against measurements on small molecules, ωB97M-V missed three of our five marks. Its reaction enthalpies are off by 7 kJ/mol on average (8%) in 27 cases with no transition metal, which passed, and by 20 (24%) in 14 with one, which missed. Its 16 rates of abstraction are off threefold on average, which passed. Its 12 other rates are off twentyfold, and their changes between like cases by 106%, which missed. The worst are its only two of transition metals: Ti(NMe2)4 with NH3 is ten million times too slow, for no known reason, and Fe(CO)4 with H2, which changes spin, 20,000 times too fast. Its 20 activation energies are off by 7 kJ/mol (42%), which missed. In that order CCSD(T), which lacks that Ti case, is off by 6%, 16%, elevenfold, eightfold and 21%. Four more cases have no calculated rate. Nearly all the rates are of silanes and germanes, and none is of Mo, W, Ru, Rh or Ir, nor of an exchange between centres, a silylation, an addition to an oxo or a transfer of O.", "In 47 random cases with a rate, most of them small, a separate search from other random starts gave one over ten times higher in 1 (2%), by 300,000 times, and over ten times lower in 2.", "DFT refines only the potential's lowest saddle for a stage, unless that fails. "], "molecules": {"Sn(CH3)4": {"spin": "singlet", "reacting_bonds": ["Sn–C 2.14 Å, order 1.02"], "charges_e": ["Sn +0.52"], "dipole_D": 0.0, "symmetry_number": 12}, "HCOOH": {"spin": "singlet", "reacting_bonds": ["H–O 0.97 Å, order 0.95"], "dipole_D": 1.52, "symmetry_number": 1}, "Sn(HCOO)(CH3)3": {"spin": "singlet", "reacting_bonds": ["Sn–O 2.06 Å, order 0.61; summed over that group's 2 donor atoms, 0.76"], "charges_e": ["Sn +0.60"], "dipole_D": 2.34, "symmetry_number": 1}, "CH4": {"spin": "singlet", "reacting_bonds": ["H–C 1.10 Å, order 1.00"], "dipole_D": 0.0, "symmetry_number": 12}}, "reaction_enthalpy_at_298_K_kJ_mol": {"ωB97M-V": -95.3, "PW6B95-D3(BJ)": -98.4, "PBE0-D3(BJ)": -89.8, "r²SCAN-D4": -102.2, "CCSD(T)": -93.9, "range": "12.4 kJ/mol, 13% of their mean size", "signs": "agree"}, "of_which_zero_point_kJ_mol": -2.3, "reaction_entropy_at_298_K_J_mol_K": -13.6, "ωB97M-V_reaction_free_energy_at_1_bar_kJ_mol": {"100 °C": -89.9, "200 °C": -87.9, "300 °C": -85.9, "400 °C": -83.8}, "paths": [{"whole_spin": "singlet", "tries": 128, "path": "The lowest found. A lower one may exist.", "stages": [{"saddle_between": "the reactants' complex and the products' complex, by descents on the potential, whose saddle is like this one", "imaginary_mode_cm-1": "1181i", "enthalpy_over_the_free_reactants_at_298_K_kJ_mol": {"ωB97M-V": 98.7, "PW6B95-D3(BJ)": 97.4, "PBE0-D3(BJ)": 91.2, "r²SCAN-D4": 76.3, "CCSD(T)": 104.5, "range": "28.2 kJ/mol, 30% of their mean size", "signs": "agree"}, "of_which_zero_point_kJ_mol": -5.6, "entropy_at_298_K_J_mol_K": -163.8, "parting": ["Sn–C 2.38 Å, order 0.57", "H–O 1.33 Å, order 0.38"], "forming": ["Sn–O 2.50 Å, order 0.28; summed over that group's 2 donor atoms, 0.31", "H–C 1.33 Å, order 0.50"], "charge_on_the_first_reactants_atoms_e": 0.22, "structure_Å": "Sn 0.00 0.00 0.00; C 0.40 2.32 -0.31; H 0.17 3.20 -0.94; H 1.32 1.93 -0.77; H 0.63 2.67 0.71; C -1.87 -0.61 0.80; H -1.70 -1.16 1.74; H -2.40 -1.24 0.08; H -2.48 0.28 1.01; C 1.32 0.13 1.69; H 1.48 -0.88 2.10; H 2.30 0.54 1.42; H 0.89 0.75 2.49; C 1.04 -1.08 -1.49; H 0.36 -1.78 -1.99; H 1.41 -0.38 -2.25; H 1.89 -1.62 -1.05; O -1.45 0.38 -2.00; C -2.26 1.31 -1.82; H -3.14 1.40 -2.50; O -2.16 2.18 -0.90; H -0.89 2.07 -0.51"}]}], "rates": {"°C": [100, 200, 300, 400], "log10_rate_constant_cm3_per_molecule_and_s": {"ωB97M-V": [-28.3, -25.4, -23.4, -21.9], "PW6B95-D3(BJ)": [-28.1, -25.2, -23.2, -21.8], "PBE0-D3(BJ)": [-27.3, -24.5, -22.7, -21.3], "r²SCAN-D4": [-25.2, -22.9, -21.3, -20.2], "CCSD(T)": [-29.1, -26.0, -23.9, -22.4], "range": [3.9, 3.1, 2.6, 2.2]}, "ωB97M-V_log10_chance_per_collision": [-18.9, -16.0, -14.0, -12.6], "ωB97M-V_limited_at_300_°C_by": "a saddle", "ωB97M-V_tunnelling_factor_at_the_highest_saddle": [2.8, 1.8, 1.5, 1.3]}, "run_times": ["search over shapes, conformers and spins, with the learned potential OrbMol-v2, 4 runs (5 to 17 atoms): 9 to 92 s each on 4 vCPUs (AMD EPYC, Intel Xeon).", "ωB97X-D3(BJ) relaxations and vibrations, and single points in four functionals, in PySCF, 2 runs (17 atoms): 384 to 861 s each on 8 vCPUs (AMD EPYC).", "ωB97X-D3(BJ) relaxations and vibrations, and single points in four functionals, in PySCF, 2 runs (5 atoms): 15 to 63 s each on 4 vCPUs (AMD EPYC).", "search for a reaction's path, with the learned potential OrbMol-v2, 2 runs (22 atoms): 594 to 674 s each on 16 vCPUs (AMD EPYC, Intel Xeon).", "ωB97X-D3(BJ) saddle search and vibrations, and single points in four functionals, in PySCF (22 atoms): 1,450 s on 8 vCPUs (Intel Xeon).", "CCSD(T) in a triple-zeta basis, and MP2 in that and a quadruple-zeta one, in PySCF, 2 runs (17 to 22 atoms): 2,323 to 4,930 s each on 32 vCPUs (AMD EPYC, Intel Xeon).", "CCSD(T) in a triple-zeta basis, and MP2 in that and a quadruple-zeta one, in PySCF (17 atoms): 1,463 s on 16 vCPUs (AMD EPYC).", "CCSD(T) in a triple-zeta basis, and MP2 in that and a quadruple-zeta one, in PySCF, 2 runs (5 atoms): 7 to 26 s each on 4 vCPUs (AMD EPYC)."]}